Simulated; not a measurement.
{"formula": "Ti8Ni3Pd", "space_group": "P4/mmm", "property": "orbital make-up of the electronic states", "method": {"name": "r²SCAN, with Löwdin's projections of the states", "program": "our DFT code", "known_error": "In our tests on 61 crystals, our DFT code and VASP agreed within 0.05 eV on a centre and 1 point on a share nine times in ten, but another choice of orbitals often changes a share by 10 to 60% of itself, and typically moves a centre by 0.1 eV, or by 0.3 for an early metal's d and 0.7 for a metal's p."}, "notes": ["Our DFT code projects the states on free atoms' orbitals, made orthogonal by Löwdin's method, and our own script averages over energy, so counts and shares are approximate.", "A shell's centre is the mean energy of the middle 80% of its filled states, over all its element's atoms, and its marks are the means around their 10% and 90% points. Its count includes its share of the bonds, so a formally empty shell has one too.", "Energies are from the Fermi level, and states are counted down to −12 eV, or −17 for Ti 3d. A shell may have gaps between its marks, so its centre is a mean and needn't be a level. Weight in a distant band can pull a mark far out, and the centre too.", "Densities of states are of both spins, and are converged to about 5%, except beside narrow peaks and in dips. Those at the Fermi level are averaged over about 0.1 eV, so beside a steep edge they take in its tail.", "The rest of the states lies in shells that aren't named, such as most elements' outer s, or in no orbital, as between the atoms. Most metals' empty p shells aren't projected on, so their neighbours' counts and shares take in part of that weight."], "structure": {"cell": {"a": 3.008, "c": 19.658}, "sites": [["Ti", "2g", 0, 0, 0.1678], ["Ti", "2g", 0, 0, 0.3215], ["Ti", "2h", 0.5, 0.5, 0.077], ["Ti", "2h", 0.5, 0.5, 0.4125], ["Ni", "1a", 0, 0, 0], ["Ni", "2h", 0.5, 0.5, 0.245], ["Pd", "1b", 0, 0, 0.5]], "relaxed_in": "r²SCAN", "starting_structure": "a guess, made by putting other elements into another crystal's structure, and relaxing or resizing it with learned potentials"}, "values": {"filled_shells": {"Ti 3d": {"electrons_per_atom": 2.9, "centre_eV": -1.56, "lower_mark_eV": -3.6, "upper_mark_eV": -0.4}, "Ni 3d": {"electrons_per_atom": 8.8, "centre_eV": -2.49, "lower_mark_eV": -3.3, "upper_mark_eV": -1.2}, "Pd 4d": {"electrons_per_atom": 9.2, "centre_eV": -4.02, "lower_mark_eV": -5.0, "upper_mark_eV": -2.5}}, "states_at_the_fermi_level_per_eV_per_atom": 0.66, "mean_states_per_eV_per_atom_in_ranges_from_the_fermi_level": {"−1.5 to 0 eV": 1.1, "−0.3 to 0 eV": 0.74, "0 to 0.3 eV": 0.75, "0 to 1.5 eV": 1.28}, "shares_at_the_fermi_level_percent": {"Ti 3d": 64, "Ni 3d": 16, "Pd 4d": 3, "the rest": 17}, "states_at_the_fermi_level_per_eV_per_atom_of_its_element": {"Ti 3d": 0.64, "Ni 3d": 0.42, "Pd 4d": 0.27}}, "ground_state": {"method": "r²SCAN", "program": "our DFT code", "energy_above_hull_meV_per_atom": 2, "magnetic_order": "none"}, "notes_on_the_results": {"notes": ["Within 1.5 eV of the Fermi level the density of states, per eV and atom and averaged over about 0.1 eV, is highest (2.39) at −0.80 eV. It stays above half of that from −1.03 to −0.58 eV. Within 1.5 eV of the Fermi level it is lowest (0.59) at −1.40 eV."]}, "run_times": {"this_property": ["Our DFT code, r²SCAN single point with density of states (12 atoms, 432 k-points, 1,936-point k-mesh for the density of states): 29 s on 16 vCPUs (AMD EPYC)."]}}